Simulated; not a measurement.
{"material": "I4₁md NbAs(101) on Fm-3m HfO₂(111)", "family": "metals on semiconductors and insulators", "design": {"substrate": "HfO2 Fm-3m", "film": "NbAs", "fit": 1}, "method": "One abrupt interface between two stoichiometric slabs in vacuum, at 0 K, with the film strained to the substrate. Indices are on the axes of each space group's standard setting. Each crystal was relaxed beforehand in r²SCAN+rVV10 in VASP. The learned potential PET-MAD ranked its faces and endings, and with D3 chose the arrangement, and but for magnetic metals and some other magnets set the film's thinning and inner displacements and each slab's far face, which DFT holds as they are. r²SCAN+rVV10 in our DFT code (PAW, 480 eV, dipole correction) relaxed up to 6 Å on each side of the interface, and the same atoms of each slab alone, for up to three pairs of endings. The values are those of the pair with the highest work of separation less the cost of its two cuts, which is the potential's less what the bare slabs gain in DFT. Band edges are those of the unstrained bulk crystals in HSE06, plus any spin–orbit shift from r²SCAN in VASP, lined up by the atoms' potentials in each slab's middle, and followed to the interface along any field there.", "check_against_measurements": {"summary": "The barriers were compared with published measurements on 249 pairs, whatever face was measured and with a pair's two barriers related by its measured gap, and were 0.45 eV off for electrons and 0.53 for holes (root mean square), with the largest misses on wide gaps. Their differences between two substrates under one metal beat predicting none, though for electrons only narrowly without the gaps of over 5 eV, but those between two metals on one substrate didn't: they were 0.44 eV off against 0.38, though 70% of those measured at 0.2 eV or more had the right sign. The works were compared with those of 62 pairs, mostly from liquid drops on ceramics or glass and then raised by 28% (the median by which the solid metals' calculated surface energies exceed their liquids' measured surface tensions), and were 0.76 J/m² too high on average, most of all on nitrides, SiC and diamond, and their differences were worse than predicting none (1.04 against 0.54 J/m²). The dipole is unchecked. Where two metals' barriers were calculated to differ by 0.65 eV or more, the measured difference was typically a third of that, so a ranking of metals is the calculation's, and may not hold in real contacts. The 25 electron barriers that were calculated at 0.6 eV or less, with 1.5 eV or more for holes, were 0.5 eV too low on average. About a fifth of the library was added after this comparison: most of its magnets, ordered alloys and semimetals, every crystal of over 24 atoms, and those with Pr, Nd or a noble gas. Eleven electron barriers with those metals, seven of them Cr's, were then 0.77 eV off, or 0.43 without Cr on BN, which was 2.2 eV too low. Three more were stopped unfinished.", "properties": {"electron barrier": {"bar": "missed, with an error in a change of substrate of 0.63 eV, against a bar of 0.40 and 1.31 for predicting no change", "least_change_taken_as_resolved": "0.65 eV"}, "hole barrier": {"bar": "missed, with an error in a change of substrate of 0.80 eV, against a bar of 0.40 and 1.71 for predicting no change", "least_change_taken_as_resolved": "0.8 eV"}}, "failed": {"a barrier's change between two metals on one substrate": "an error of 0.44 eV, against a bar of 0.40 and 0.38 for predicting no change", "work of separation": "an error in a change of 1.04 J/m², against a bar of 0.45 and 0.54 for predicting no change"}}, "known_limit": "Against measurements of liquid metals on crystals with a gap, this method's works of separation did worse than predicting no change. They are those of ideal, clean faces, and can be many times the measured ones, above all on diamond, SiC and nitrides. Our DFT code often warns that a k-mesh, which is shifted off Γ, lacks the crystal's symmetry. For 107 bulk crystals with that warning, the HSE06 gaps were within 0.1 eV of VASP's. Its effect on the slabs is untested.", "warnings": ["Nothing tests how far the two crystals would react in time, or whether this interface could be grown. Other faces, endings or oxygen contents can give very different values."], "substrate": {"formula": "HfO2", "space_group": "Fm-3m", "lattice_lengths_A": [5.038, 5.038, 5.038], "face": "(111)", "cells_in_the_ending": 1, "outer_planes_before_relaxing": "O, Hf at 0.7 Å, O at 1.5 Å, O at 2.9 Å", "on_the_relaxed_bare_face": "each element's outermost atom lies at a depth of 0.0 Å for O and 0.8 Å for Hf", "hse06_gap_eV": 5.43, "r2scan_rvv10_gap_without_spin_orbit_coupling_eV": 4.29, "spin_orbit_coupling_included": true, "bare_ionisation_energy_eV": 7.87, "bare_electron_affinity_eV": 2.43}, "film": {"formula": "NbAs", "space_group": "I4_1md", "lattice_lengths_A": [3.454, 3.454, 11.718], "face": "(101)", "cells_in_the_ending": 1, "outer_planes_before_relaxing": "As, Nb at 0.6 Å, Nb at 1.4 Å, As at 2.5 Å", "on_the_relaxed_bare_face": "each element's outermost atom lies at a depth of 0.0 Å for As and 0.7 Å for Nb", "note": "The lattice lengths are the unstrained crystal's, and the bare levels the strained film's.", "bare_work_function_eV": 4.5}, "fit": "2 cells of NbAs(101) on 4 of HfO₂(111), with [010] along [10-1], in 44.0 Å² and 116 atoms; the film is strained by +3.1% and +1.0% in the plane and −1.7% along its normal", "values": {"electron_barrier_eV": 1.73, "hole_barrier_eV": 3.7, "work_of_separation_J_per_m2": 1.37, "shortest_distance_across_A": 2.07, "interface_dipole_eV": 0.33}, "standard_errors": {}, "definitions": {"electron_barrier_eV": "The substrate's conduction edge less the Fermi level.", "hole_barrier_eV": "The Fermi level less the substrate's valence edge.", "work_of_separation_J_per_m2": "The energy to part the interface into two relaxed slabs, with the film still strained.", "shortest_distance_across_A": "The shortest distance between an atom of the substrate and one of the film.", "interface_dipole_eV": "How far joining raises the film's levels against the substrate's, from where a common vacuum level puts them."}, "search": ["the learned potential PET-MAD, with D3's dispersion, relaxed 32 placings of 2 pairs of endings, and has a work of separation of 1.58 J/m² for this one", "HfO₂ ends, before relaxing and in one cell of its face, in O, Hf at 0.7 Å, O at 1.5 Å, O at 2.9 Å", "NbAs ends, before relaxing and in one cell of its face, in As, Nb at 0.6 Å, Nb at 1.4 Å, As at 2.5 Å"], "other_endings": ["in the same DFT with NbAs ending in As, As at 0.8 Å, Nb at 1.4 Å, Nb at 2.2 Å, which ranks 0.92 J/m² behind: electron barrier 2.54 eV, hole barrier 2.89 eV, dipole +0.34 eV and work of separation 0.64 J/m², with a bare work function of 5.32 eV for NbAs and Nb–O nearest across (its joined cell's furthest atom, of O, moved 0.94 Å)"], "bonding": "shortest distance across 2.07 Å (Nb–O, the film's atom first); contacts within 1.17 times their covalent radii and 0.7 Å of both atoms' shortest: Nb–O 4.5 per nm² at 2.07 Å, As–Hf 4.5 per nm² at 2.89 Å", "structure": {"cell_A": [[3.562, 0.0, 0.0], [0.0, 12.34, 0.0], [0.0, 0.0, 48.0]], "symbols": "O Hf O O Hf O O Hf O O Hf O O Hf O O Hf O O Hf O O Hf O O Hf O O Hf O O Hf O O Hf O O Hf O O Hf O O Hf O O Hf O O Hf O O Hf O O Hf O O Hf O O Hf O O Hf O O Hf O O Hf O O Hf O O Hf O O Hf O O Hf O As Nb Nb As As Nb Nb As As Nb Nb As As Nb Nb As As Nb Nb As As Nb Nb As As Nb Nb As As Nb Nb As", "substrate_atoms": 84, "positions_from_the_learned_potential_A": [[0.0, 2.06, 7.43], [3.56, 12.33, 8.23], [1.78, 1.03, 8.96], [0.0, 12.34, 10.36], [1.78, 1.03, 11.11], [3.56, 2.06, 11.83], [1.78, 1.03, 13.3], [0.0, 2.06, 14.03], [0.0, 0.0, 14.76], [0.0, 2.06, 16.21], [0.0, 0.0, 16.94], [1.78, 1.03, 17.66], [0.0, 0.0, 19.12], [1.78, 1.03, 19.85], [0.0, 2.06, 20.57], [1.77, 1.13, 22.14], [3.56, 2.08, 22.76], [3.47, 12.2, 23.47], [0.27, 1.89, 24.87], [3.4, 0.05, 25.7], [2.33, 1.56, 26.88], [1.78, 5.14, 7.43], [1.78, 3.08, 8.23], [0.0, 4.11, 8.96], [1.78, 3.08, 10.36], [3.56, 4.11, 11.11], [1.78, 5.14, 11.83], [3.56, 4.11, 13.3], [1.78, 5.14, 14.03], [1.78, 3.09, 14.76], [1.78, 5.14, 16.21], [1.78, 3.09, 16.94], [3.56, 4.11, 17.66], [1.78, 3.09, 19.12], [0.0, 4.11, 19.85], [1.78, 5.14, 20.57], [0.08, 4.04, 22.0], [1.85, 5.17, 22.7], [1.93, 3.28, 23.63], [1.92, 5.45, 25.15], [1.95, 3.21, 25.67], [0.19, 4.04, 26.25], [0.0, 8.23, 7.43], [3.56, 6.16, 8.23], [1.78, 7.2, 8.96], [0.0, 6.17, 10.36], [1.78, 7.2, 11.11], [3.56, 8.23, 11.83], [1.78, 7.2, 13.3], [0.0, 8.23, 14.03], [0.0, 6.17, 14.76], [0.0, 8.23, 16.21], [0.0, 6.17, 16.94], [1.78, 7.2, 17.66], [0.0, 6.17, 19.12], [1.78, 7.2, 19.85], [0.0, 8.23, 20.57], [1.79, 7.3, 22.13], [0.0, 8.25, 22.76], [0.09, 6.03, 23.47], [3.31, 8.07, 24.87], [0.16, 6.22, 25.7], [1.25, 7.73, 26.88], [1.78, 11.31, 7.43], [1.78, 9.25, 8.23], [0.0, 10.28, 8.96], [1.78, 9.25, 10.36], [3.56, 10.28, 11.11], [1.78, 11.31, 11.83], [3.56, 10.28, 13.3], [1.78, 11.31, 14.03], [1.78, 9.26, 14.76], [1.78, 11.31, 16.21], [1.78, 9.26, 16.94], [3.56, 10.28, 17.66], [1.78, 9.26, 19.12], [0.0, 10.28, 19.85], [1.78, 11.31, 20.57], [3.49, 10.21, 22.0], [1.71, 11.34, 22.7], [1.64, 9.44, 23.63], [1.64, 11.61, 25.14], [1.59, 9.38, 25.67], [3.36, 10.21, 26.25], [2.66, 5.13, 40.57], [2.68, 7.29, 39.32], [0.9, 4.63, 38.65], [0.9, 8.84, 38.17], [2.68, 5.97, 37.21], [2.68, 8.41, 36.21], [0.9, 5.52, 35.36], [0.9, 9.8, 34.84], [2.68, 6.96, 34.0], [2.67, 9.37, 32.95], [0.93, 6.51, 32.11], [2.71, 4.62, 31.64], [2.73, 7.96, 30.74], [0.97, 4.24, 29.77], [1.0, 7.44, 28.89], [2.77, 5.59, 28.43], [0.88, 11.3, 40.57], [0.9, 1.12, 39.32], [2.68, 10.8, 38.65], [2.68, 2.67, 38.17], [0.89, 12.14, 37.21], [0.9, 2.24, 36.21], [2.68, 11.69, 35.36], [2.68, 3.63, 34.84], [0.9, 0.79, 34.0], [0.91, 3.2, 32.95], [2.65, 0.34, 32.11], [0.87, 10.79, 31.63], [0.85, 1.79, 30.74], [2.61, 10.4, 29.77], [2.59, 1.26, 28.89], [0.81, 11.76, 28.42]], "relaxed_positions_A": [[0.0, 2.06, 7.43], [3.56, 12.33, 8.23], [1.78, 1.03, 8.96], [0.0, 12.34, 10.36], [1.78, 1.03, 11.11], [3.56, 2.06, 11.83], [1.78, 1.03, 13.3], [0.0, 2.06, 14.03], [0.0, 0.0, 14.76], [0.0, 2.06, 16.21], [0.0, 0.0, 16.94], [1.78, 1.03, 17.66], [0.0, 0.0, 19.12], [1.78, 1.03, 19.85], [0.0, 2.06, 20.57], [1.77, 1.15, 22.11], [3.56, 2.07, 22.79], [3.49, 12.22, 23.39], [0.24, 1.88, 24.86], [3.41, 0.05, 25.77], [2.32, 1.55, 26.85], [1.78, 5.14, 7.43], [1.78, 3.08, 8.23], [0.0, 4.11, 8.96], [1.78, 3.08, 10.36], [3.56, 4.11, 11.11], [1.78, 5.14, 11.83], [3.56, 4.11, 13.3], [1.78, 5.14, 14.03], [1.78, 3.09, 14.76], [1.78, 5.14, 16.21], [1.78, 3.09, 16.94], [3.56, 4.11, 17.66], [1.78, 3.09, 19.12], [0.0, 4.11, 19.85], [1.78, 5.14, 20.57], [0.06, 4.03, 21.98], [1.84, 5.18, 22.74], [1.91, 3.29, 23.63], [1.89, 5.51, 25.09], [1.94, 3.21, 25.68], [0.17, 4.07, 26.16], [0.0, 8.23, 7.43], [3.56, 6.16, 8.23], [1.78, 7.2, 8.96], [0.0, 6.17, 10.36], [1.78, 7.2, 11.11], [3.56, 8.23, 11.83], [1.78, 7.2, 13.3], [0.0, 8.23, 14.03], [0.0, 6.17, 14.76], [0.0, 8.23, 16.21], [0.0, 6.17, 16.94], [1.78, 7.2, 17.66], [0.0, 6.17, 19.12], [1.78, 7.2, 19.85], [0.0, 8.23, 20.57], [1.79, 7.32, 22.1], [0.0, 8.24, 22.79], [0.07, 6.05, 23.39], [3.33, 8.05, 24.86], [0.15, 6.22, 25.77], [1.25, 7.72, 26.85], [1.78, 11.31, 7.43], [1.78, 9.25, 8.23], [0.0, 10.28, 8.96], [1.78, 9.25, 10.36], [3.56, 10.28, 11.11], [1.78, 11.31, 11.83], [3.56, 10.28, 13.3], [1.78, 11.31, 14.03], [1.78, 9.26, 14.76], [1.78, 11.31, 16.21], [1.78, 9.26, 16.94], [3.56, 10.28, 17.66], [1.78, 9.26, 19.12], [0.0, 10.28, 19.85], [1.78, 11.31, 20.57], [3.5, 10.2, 21.98], [1.72, 11.35, 22.74], [1.65, 9.45, 23.63], [1.67, 11.67, 25.09], [1.61, 9.38, 25.67], [3.39, 10.24, 26.17], [2.66, 5.21, 40.61], [2.68, 7.37, 39.36], [0.89, 4.7, 38.69], [0.9, 8.92, 38.21], [2.67, 6.05, 37.25], [2.68, 8.49, 36.25], [0.89, 5.6, 35.4], [0.89, 9.88, 34.88], [2.67, 7.04, 34.04], [2.66, 9.44, 32.98], [0.92, 6.59, 32.14], [2.71, 4.7, 31.66], [2.73, 8.01, 30.75], [0.96, 4.28, 29.79], [1.0, 7.54, 28.89], [2.76, 5.63, 28.44], [0.88, 11.38, 40.61], [0.9, 1.2, 39.36], [2.67, 10.87, 38.69], [2.68, 2.75, 38.21], [0.89, 12.22, 37.25], [0.89, 2.32, 36.25], [2.67, 11.77, 35.4], [2.67, 3.71, 34.88], [0.89, 0.87, 34.04], [0.91, 3.27, 32.98], [2.64, 0.42, 32.14], [0.86, 10.87, 31.66], [0.83, 1.84, 30.75], [2.6, 10.45, 29.79], [2.57, 1.37, 28.89], [0.8, 11.8, 28.44]], "largest_force_eV_per_A": 0.077}, "run_times": ["structure search with the learned potential PET-MAD and D3 (116 atoms): 317 s on 16 vCPUs (AMD EPYC).", "r²SCAN+rVV10 potentials and edges of a bulk crystal in our DFT code (3 atoms): 7 s on 16 vCPUs (Intel Xeon).", "HSE06 band edges of a bulk crystal in our DFT code (3 atoms): 8 s on 16 vCPUs (Intel Xeon).", "r²SCAN+rVV10 relaxation of a slab in our DFT code, 5 runs (32 to 116 atoms): 59 to 1,833 s each on 16 vCPUs (AMD EPYC).", "r²SCAN+rVV10 single point of a slab in our DFT code, 5 runs (32 to 116 atoms): 47 to 616 s each on 16 vCPUs (AMD EPYC)."]}